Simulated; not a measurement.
{"formula": "Ge(IO3)4", "space_group": "P-1", "property": "orbital make-up of the electronic states", "method": {"name": "r²SCAN+rVV10, with Löwdin's projections of the states", "program": "our DFT code", "known_error": "In our tests on 61 crystals, our DFT code and VASP agreed within 0.05 eV on a centre and 1 point on a share nine times in ten, but another choice of orbitals often changes a share by 10 to 60% of itself, and typically moves a centre by 0.1 eV, or by 0.3 for an early metal's d and 0.7 for a metal's p."}, "notes": ["Our DFT code projects the states on free atoms' orbitals, made orthogonal by Löwdin's method, and our own script averages over energy, so counts and shares are approximate.", "A shell's centre is the mean energy of the middle 80% of its filled states, over all its element's atoms, and its marks are the means around their 10% and 90% points. Its count includes its share of the bonds, so a formally empty shell has one too.", "What a shell has below the lowest energy that is counted, as in the 2s bands of N, O and F, is left out, so its count can be short.", "Energies are from the valence-band top, and states are counted down to −12 eV, or −17 for Ge 4s. A shell may have gaps between its marks, so its centre is a mean and needn't be a level. Weight in a distant band can pull a mark far out, and the centre too.", "The shares of the highest filled and the lowest empty state are means over any states that are degenerate with them. Those within 0.3 eV can differ, since a flatter band nearby can outweigh that state.", "The rest of the states lies in shells that aren't named, such as most elements' outer s, or in no orbital, as between the atoms.", "These states are calculated without spin–orbit coupling, which would split I 5p.", "The remaining notes are on the crystal's structure and ground state.", "The gap in r²SCAN+rVV10 is typically 20 to 30% too narrow, by our tests."], "values": {"filled_shells": {"Ge 4s": {"electrons_per_atom": 0.6, "centre_eV": -8.77, "lower_mark_eV": -12.2, "upper_mark_eV": -4.4}, "Ge 4p": {"electrons_per_atom": 1.0, "centre_eV": -5.67, "lower_mark_eV": -9.0, "upper_mark_eV": -2.7}, "I 5p": {"electrons_per_atom": 2.2, "centre_eV": -5.27, "lower_mark_eV": -7.8, "upper_mark_eV": -2.0}, "O 2p": {"electrons_per_atom": 4.9, "centre_eV": -2.58, "lower_mark_eV": -6.4, "upper_mark_eV": -0.7}}, "shares_within_0.3_eV_of_the_valence_band_top_percent": {"O 2p": 83, "I 5p": 7, "the rest": 10}, "shares_within_0.3_eV_of_the_conduction_band_bottom_percent": {"I 5p": 48, "O 2p": 27, "Ge 4s": 8, "Ge 4p": 1, "the rest": 17}, "shares_of_the_highest_filled_state_percent": {"O 2p": 82, "I 5p": 7, "the rest": 11}, "shares_of_the_lowest_empty_state_percent": {"I 5p": 47, "O 2p": 27, "Ge 4s": 9, "the rest": 18}}, "structure": {"cell": {"a": 4.824, "b": 6.325, "c": 8.041, "alpha": 86.67, "beta": 88.79, "gamma": 88.49}, "sites": [["Ge", "1a", 0, 0, 0], ["I", "2i", 0.0095, 0.2956, 0.661], ["I", "2i", 0.4949, 0.2232, 0.2459], ["O", "2i", 0.1554, 0.2277, 0.8717], ["O", "2i", 0.168, 0.5553, 0.6264], ["O", "2i", 0.1926, 0.0557, 0.1938], ["O", "2i", 0.2676, 0.1438, 0.55], ["O", "2i", 0.2979, 0.8129, 0.9458], ["O", "2i", 0.3388, 0.4701, 0.1831]], "relaxed_in": "r²SCAN+rVV10", "starting_structure": "a guess, made by putting other elements into another crystal's structure, and relaxing or resizing it with learned potentials"}, "ground_state": {"method": "r²SCAN+rVV10", "program": "our DFT code", "energy_above_hull_meV_per_atom": 20, "magnetic_order": "none"}, "run_times": {"this_property": ["Our DFT code, r²SCAN+rVV10 single point with density of states (17 atoms, 60 k-points, 756-point k-mesh for the density of states): 58 s on 16 vCPUs (Intel Xeon)."]}}